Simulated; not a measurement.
{"reaction": "NbCp(CO)3 + CH4 → NbH(CH3)Cp(CO)3", "what": "Oxidative addition in the gas: the metal inserts into the C–H bond of CH4.", "abbreviations": {"Cp": "cyclopentadienyl, C5H5"}, "about": "One reaction of two uncharged molecules in the gas. The first is a precursor for atomic layer or chemical vapour deposition, a fragment of one or the product of its earlier exchanges, and the other a co-reactant, etchant, by-product or radical that it may meet. Such reactions run where doses overlap, and are only analogues of those on a surface. The reaction was listed by rule, so the same pair may react faster in another way, and its molecules may never have been made. Each is taken as a monomer, though some, such as BH3 and many of Al's, dimerise. Formulas show which atoms are joined, and no multiple bonds.", "method": {"program": "PySCF 2.15.1, in Gaussian basis sets with density fitting. Elements beyond Kr have scalar-relativistic core potentials, and lighter ones no relativity.", "search": "The learned potential OrbMol-v2 searched each molecule's shapes, conformers and spins. It sought the path from random guesses with the bonds half made, and by drawing the free molecules together, and followed each saddle down on both sides. Isomers of one complex are taken to interconvert freely.", "structures": "The lowest few forms of each molecule and the lowest path's saddles were relaxed in ωB97X-D3(BJ), in def2-TZVP with def2-SVP on C and H. So were that path's intermediates, and the reactants' complex and the deepest one where the potential binds them by over 34 kJ/mol, in one whole spin. That functional also gave the harmonic vibrations (by finite differences), the dipoles, the Mayer bond orders and the Hirshfeld charges, whose free atoms are spherical, spin-restricted Hartree–Fock ones.", "energies": "Single points on those structures in def2-TZVPD, with no counterpoise correction. ωB97M-V is the main method, and each molecule has the spin that is lowest in it. Open shells are unrestricted, and so is a singlet saddle, pair's complex or molecule with a partly filled d shell, where ωB97X-D3(BJ) finds that lower. Those states were tested for stability only in that functional, from which the others start. The d⁰ molecules of Cr, Ru and Os were tested too, unless a doubt says otherwise, but are taken as open shells only where all four functionals prefer that by 8 kJ/mol or more, since exact exchange favours it. Other singlet molecules are restricted and untested. r²SCAN has no exact exchange, and usually puts barriers too low. Spin–orbit coupling is left out, but for the levels of free O, OH and halogen atoms, which are from separate first-order PBE0 runs in our DFT code.", "thermal_terms": "Ideal gases at 1 bar, of rigid rotors with unscaled harmonic vibrations, each in one conformer. The entropy of modes under about 100 cm⁻¹ is damped by Grimme's formula. All the methods share these terms.", "rates": "Transition-state theory from the free reactants over each saddle, with Eckart's tunnelling. That is in series with their meeting, as hard spheres 5 Å across, and with the products' parting, by detailed balance with such a meeting (or for a single product, with its falling apart at kT/h). They're forward rates, in the limit of high pressure, with any complex in a steady state. An error of 10 kJ/mol changes one eightfold at 300 °C. The shared entropies' error can be tenfold too, and isn't in the spread."}, "known_errors": ["Against measurements on small molecules, ωB97M-V missed three of our five marks. Its reaction enthalpies are off by 7 kJ/mol on average (8%) in 27 cases with no transition metal, which passed, and by 20 (24%) in 14 with one, which missed. Its 16 rates of abstraction are off threefold on average, which passed. Its 12 other rates are off twentyfold, and their changes between like cases by 106%, which missed. The worst are its only two of transition metals: Ti(NMe2)4 with NH3 is ten million times too slow, for no known reason, and Fe(CO)4 with H2, which changes spin, 20,000 times too fast. Its 20 activation energies are off by 7 kJ/mol (42%), which missed. In that order CCSD(T), which lacks that Ti case, is off by 6%, 16%, elevenfold, eightfold and 21%. Four more cases have no calculated rate. Nearly all the rates are of silanes and germanes, and none is of Mo, W, Ru, Rh or Ir, nor of an exchange between centres, a silylation, an addition to an oxo or a transfer of O.", "In 47 random cases with a rate, most of them small, a separate search from other random starts gave one over ten times higher in 1 (2%), by 300,000 times, and over ten times lower in 2.", "DFT refines only the potential's lowest saddle for a stage, unless that fails. "], "molecules": {"NbCp(CO)3": {"spin": "singlet", "other_spins_over_it_kJ_mol": {"triplet": {"ωB97M-V": 7.8, "PW6B95-D3(BJ)": 19.2, "PBE0-D3(BJ)": 12.1, "r²SCAN-D4": 11.9}}, "charges_e": ["Nb +0.40"], "dipole_D": 3.95, "symmetry_number": 1}, "CH4": {"spin": "singlet", "reacting_bonds": ["C–H 1.10 Å, order 1.00"], "dipole_D": 0.0, "symmetry_number": 12}, "NbH(CH3)Cp(CO)3": {"spin": "singlet", "reacting_bonds": ["Nb–C 2.33 Å, order 0.98", "Nb–H 1.79 Å, order 0.75"], "charges_e": ["Nb +0.37"], "dipole_D": 3.15, "symmetry_number": 1}}, "the_parted_bond_in_the_product": "C–H 2.59 Å, order 0.00", "reaction_enthalpy_at_298_K_kJ_mol": {"ωB97M-V": -9.2, "PW6B95-D3(BJ)": 9.6, "PBE0-D3(BJ)": 6.2, "r²SCAN-D4": 11.0, "range": "20.2 kJ/mol, 224% of their mean size", "signs": "differ"}, "of_which_zero_point_kJ_mol": -2.5, "reaction_entropy_at_298_K_J_mol_K": -141.4, "ωB97M-V_reaction_free_energy_at_1_bar_kJ_mol": {"100 °C": 43.7, "200 °C": 57.7, "300 °C": 71.4, "400 °C": 84.8}, "paths": [{"whole_spin": "singlet", "tries": 160, "path": "The lowest found. A lower one may exist.", "stages": [{"imaginary_mode_cm-1": "983i", "enthalpy_over_the_free_reactants_at_298_K_kJ_mol": {"ωB97M-V": 65.5, "PW6B95-D3(BJ)": 64.7, "PBE0-D3(BJ)": 50.7, "r²SCAN-D4": 50.8, "range": "14.8 kJ/mol, 26% of their mean size", "signs": "agree"}, "of_which_zero_point_kJ_mol": -3.6, "entropy_at_298_K_J_mol_K": -140.9, "parting": ["C–H 1.64 Å, order 0.22"], "forming": ["Nb–C 2.39 Å, order 0.77", "Nb–H 1.77 Å, order 0.49"], "other_bonds_between_the_two": ["C–H 1.63 Å, order 0.26"], "charge_on_the_first_reactants_atoms_e": 0.05, "structure_Å": "Nb 0.00 0.00 0.00; C 1.20 -2.03 0.57; H 1.74 -2.11 1.52; C -0.17 -2.36 0.36; H -0.85 -2.75 1.11; C -0.47 -2.12 -1.01; H -1.43 -2.31 -1.50; C 0.72 -1.65 -1.64; H 0.82 -1.38 -2.69; C 1.75 -1.59 -0.66; H 2.77 -1.27 -0.83; C -1.93 0.32 0.45; O -3.06 0.46 0.69; C 1.01 1.84 0.25; O 1.56 2.84 0.36; C 0.07 0.52 2.03; O 0.05 0.79 3.14; C -0.11 1.28 -2.02; H 0.93 1.25 -2.37; H -0.43 2.33 -2.03; H -1.18 1.06 -0.79; H -0.73 0.72 -2.74"}], "lowest_complexes_found": [{"what": "an intermediate with both the old and the new bonds, off the path that was found", "enthalpy_over_the_free_reactants_at_298_K_kJ_mol": {"ωB97M-V": -34.5, "PW6B95-D3(BJ)": -37.3, "PBE0-D3(BJ)": -38.5, "r²SCAN-D4": -37.5, "range": "4.0 kJ/mol, 11% of their mean size", "signs": "agree"}, "entropy_at_298_K_J_mol_K": -130.4, "parting": ["C–H 1.12 Å, order 0.86"], "forming": ["Nb–C 2.76 Å, order 0.24", "Nb–H 2.23 Å, order 0.10"], "charge_on_the_first_reactants_atoms_e": -0.08}]}], "rates": {"°C": [100, 200, 300, 400], "log10_rate_constant_cm3_per_molecule_and_s": {"ωB97M-V": [-22.6, -20.6, -19.2, -18.2], "PW6B95-D3(BJ)": [-22.5, -20.5, -19.1, -18.1], "PBE0-D3(BJ)": [-20.6, -19.0, -17.8, -17.0], "r²SCAN-D4": [-20.6, -19.0, -17.8, -17.0], "range": [2.0, 1.6, 1.4, 1.2]}, "ωB97M-V_log10_chance_per_collision": [-13.4, -11.4, -10.0, -9.0], "ωB97M-V_limited_at_300_°C_by": "a saddle", "ωB97M-V_tunnelling_factor_at_the_highest_saddle": [2.0, 1.5, 1.3, 1.2]}, "doubts": ["A single product has to lose its energy in collisions, so at a reactor's low pressure the rate can be far lower, or the product may fall apart in another way.", "Some of these results are doubtful; see the notes after them."], "notes_on_the_results": {"doubts": ["On the potential the singlet saddle's descent towards the products stops in a strained form, about 44 kJ/mol over them. The way between the two wasn't sought, so the barrier may be higher."]}, "run_times": ["search over shapes, conformers and spins, with the learned potential OrbMol-v2, 3 runs (5 to 22 atoms): 9 to 246 s each on 4 vCPUs (AMD EPYC, Intel Xeon).", "ωB97X-D3(BJ) relaxations and vibrations, and single points in four functionals, in PySCF, 2 runs (17 to 22 atoms): 7,025 to 7,930 s each on 16 vCPUs (AMD EPYC).", "ωB97X-D3(BJ) relaxations and vibrations, and single points in four functionals, in PySCF (5 atoms): 15 s on 4 vCPUs (AMD EPYC).", "search for a reaction's path, with the learned potential OrbMol-v2, 2 runs (22 atoms): 727 to 782 s each on 16 vCPUs (AMD EPYC).", "ωB97X-D3(BJ) saddle search and vibrations, and single points in four functionals, in PySCF (22 atoms): 1,921 s on 16 vCPUs (Intel Xeon).", "ωB97X-D3(BJ) relaxation of a complex, its vibrations, and single points in four functionals, in PySCF (22 atoms): 2,235 s on 16 vCPUs (AMD EPYC)."]}